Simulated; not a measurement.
{"formula": "Y2Rh3IrSi4", "space_group": "P-4m2", "property": "plasma frequency and Fermi velocity", "method": {"name": "r²SCAN", "program": "The DFT code and BoltzTraP2 26.3.1", "known_error": "In our tests on 28 metals, its plasma frequencies missed the measured ones by 13% in the median and were mostly too high, most of all in the magnets Fe and FeSn, at 1.7 and 2.6 times the measured."}, "notes": ["BoltzTraP2 interpolated the bands from 5661 irreducible k-points. The sums over the Fermi surface are at 300 K, without spin–orbit coupling. The plasma frequency is Drude's, unscreened. All electrons are taken to have one mean free path λ, which isn't calculated. Correlations that make electrons heavier are left out."], "values": {"plasma_frequency_eV": 3.73, "rms_fermi_velocity_1e5_m_per_s": 4.49, "resistivity_times_mean_free_path_1e-16_ohm_m2": 19.1, "lowest_plasma_frequency_eV": 3.59, "highest_plasma_frequency_eV": 3.98, "resistivity_times_mean_free_path_along_best_axis_1e-16_ohm_m2": 17.1, "resistivity_times_mean_free_path_along_worst_axis_1e-16_ohm_m2": 20.3}, "structure": {"cell": {"a": 4.046, "c": 9.946}, "sites": [["Y", "2g", 0, 0.5, 0.2504], ["Rh", "1a", 0, 0, 0], ["Rh", "1b", 0.5, 0.5, 0], ["Rh", "1c", 0.5, 0.5, 0.5], ["Ir", "1d", 0, 0, 0.5], ["Si", "2g", 0, 0.5, 0.6278], ["Si", "2g", 0, 0.5, 0.873]], "relaxed_in": "r²SCAN", "starting_structure": "a guess, made by putting other elements into another crystal's structure, and relaxing or resizing it with learned potentials"}, "ground_state": {"method": "r²SCAN", "program": "dft", "energy_above_hull_meV_per_atom": 0, "magnetic_order": "none"}, "notes_on_the_results": {"notes": ["The plasma frequency is 3.59 eV in the ab plane and 3.98 along c, with a root mean square of 3.73. On their own k-mesh, these sums have 0.43 states per eV and atom at the Fermi level.", "The resistivity times λ is 20.3 × 10⁻¹⁶ Ω m² in the ab plane and 17.1 along c, with a harmonic mean of 19.1."]}, "run_times": {"this_property": ["r²SCAN single point with band energies (10 atoms, 294 k-points, bands at 56 k-points): 22 s on 4 vCPUs (AMD EPYC).", "r²SCAN single point with band energies, 14 runs (10 atoms, 294 k-points): from 15 s (bands at 135 k-points) to 57 s (bands at 1,415 k-points) on 16 vCPUs, summing to 7.2 min.", "BoltzTraP2, band interpolation and Boltzmann transport, 5 runs (10 atoms, 6 bands): from 7 s (56 irreducible k-points) to 54 s (2,023 irreducible k-points) on 4 vCPUs (Intel Xeon), summing to 98 s.", "BoltzTraP2, band interpolation and Boltzmann transport (10 atoms, 6 bands, 5,661 irreducible k-points): 2.2 min on 32 vCPUs (AMD EPYC).", "Together these used 3.3 vCPU-hours."]}}